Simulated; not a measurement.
{"series": "Local modes of B_In–H_i in zinc-blende InP, by charge", "what_changes": "the charge", "about": "These values are gathered from the members' own records, and the series may have further members that aren't given here. A pair of members is compared in the methods that have both. The methods disagree on it if two put it in opposite orders, each by more than any stated margin, and it's otherwise too close to tell if one is within that margin. Signs are counted likewise. A percentage is null where the mean size is within the margin. Agreement between methods doesn't show that they're right.", "quantities": [{"quantity": "the harmonic wavenumber of the highest local vibrational mode of the defect's light atoms and their neighbours, in cm⁻¹", "methods_and_checks": ["Plane-wave PAW DFT in VASP, by finite displacements, in cells of 64 to 224 sites. Each method relaxes the defect itself, on one fixed lattice. A mode counts as local only outside the host's phonon bands, so a defect with none may still vibrate faster than one whose mode lies in a gap between them. Another method's value is for the mode that is highest in r²SCAN, though it may not be that method's own highest. It's r²SCAN's value times their ratio, which may be from a smaller cell or fewer k-points. A small v is a vacancy. For modes of H, r²SCAN passed a check against 43 measured lines, mostly stretches, in Si, Ge, III–V and II–VI compounds and oxides. Taking the anharmonic fundamental where one is given, it was 3.3% off on average and 12% at worst, and its changes between defects in one host were 15% off, with the right sign in all 61 that were over 3%. Ten of those stretches have only a harmonic value, which was 5% too high on average. With the same anharmonic shifts, HSE06 was about 4% off (mostly too high), PBEsol 6% (mostly too low) and RPBE 3%."], "members": [{"member": "-1", "note": "In r²SCAN it lies 604% above the host's phonon bands. The light atom with the largest share is H (92%), which is nearest to B at 1.21 Å.", "r²SCAN": 2404.0, "HSE06": 2413.0, "PBEsol": 2298.0, "RPBE": 2364.0}, {"member": "+1", "note": "In r²SCAN it lies 584% above the host's phonon bands. The light atom with the largest share is H (97%), which is nearest to P at 1.42 Å.", "r²SCAN": 2334.0, "HSE06": 2360.0, "PBEsol": 2174.0, "RPBE": 2251.0}], "agreement": {"margin": 10.0, "all methods": {"on_each_member's_sign": {"agree": 2, "disagree": 0}, "on_each_pair's_order": {"agree": 1, "disagree": 0}}, "HSE06 against r²SCAN": {"on_each_member's_sign": {"agree": 2, "disagree": 0}, "on_each_pair's_order": {"agree": 1, "disagree": 0}, "mean_difference": 17.5, "mean_absolute_difference_as_percent_of_the_mean_size": 0.7, "mean_absolute_difference_in_changes_between_members_as_percent_of_their_mean_size": 24.3}, "PBEsol against r²SCAN": {"on_each_member's_sign": {"agree": 2, "disagree": 0}, "on_each_pair's_order": {"agree": 1, "disagree": 0}, "mean_difference": -133.0, "mean_absolute_difference_as_percent_of_the_mean_size": 5.6, "mean_absolute_difference_in_changes_between_members_as_percent_of_their_mean_size": 77.1}, "RPBE against r²SCAN": {"on_each_member's_sign": {"agree": 2, "disagree": 0}, "on_each_pair's_order": {"agree": 1, "disagree": 0}, "mean_difference": -61.5, "mean_absolute_difference_as_percent_of_the_mean_size": 2.6, "mean_absolute_difference_in_changes_between_members_as_percent_of_their_mean_size": 61.4}}}]}